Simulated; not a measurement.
{"material": "Pm-3m TiRu(100) on I4/mmm Ca₄Bi₂O(001)", "family": "metals on semiconductors and insulators", "design": {"substrate": "Ca4Bi2O", "film": "TiRu", "fit": 1}, "method": "One abrupt interface between two stoichiometric slabs in vacuum, at 0 K, with the film strained to the substrate. Each crystal was relaxed beforehand in r²SCAN+rVV10 in VASP. The learned potential PET-MAD ranked its faces and endings, and with D3 chose the arrangement, and but for a ferromagnet set the film's thinning and inner displacements and each slab's far face, which DFT holds as they are. r²SCAN+rVV10 in our DFT code (PAW, 480 eV, dipole correction) relaxed up to 6 Å on each side of the interface, and the same atoms of each slab alone, for up to three pairs of endings. The values are those of the pair with the highest work of separation less what its two cuts cost in the potential. Band edges are those of the unstrained bulk crystals in HSE06, plus any spin–orbit shift from r²SCAN in VASP, lined up by the atoms' potentials in each slab's middle, and followed to the interface along any field there.", "check_against_measurements": {"summary": "The barriers were compared with published measurements on 249 pairs, whatever face was measured and with a pair's two barriers related by its measured gap, and were 0.45 eV off for electrons and 0.53 for holes (root mean square), with the largest misses on wide gaps. Their differences between two substrates under one metal beat predicting none, though for electrons only narrowly without the gaps of over 5 eV, but those between two metals on one substrate didn't: they were 0.44 eV off against 0.38, though 70% of those measured at 0.2 eV or more had the right sign. The works were compared with those of 62 pairs, mostly from liquid drops on ceramics or glass and then raised by 28% (the median by which the solid metals' calculated surface energies exceed their liquids' measured surface tensions), and were 0.76 J/m² too high on average, most of all on nitrides, SiC and diamond, and their differences were worse than predicting none (1.04 against 0.54 J/m²). The dipole is unchecked. Where two metals' barriers were calculated to differ by 0.65 eV or more, the measured difference was typically a third of that, so a ranking of metals is the calculation's, and may not hold in real contacts. The 25 electron barriers that were calculated at 0.6 eV or less, with 1.5 eV or more for holes, were 0.5 eV too low on average. About a fifth of the library was added after this comparison: most of its magnets, ordered alloys and semimetals, every crystal of over 24 atoms, and those with Pr, Nd or a noble gas. Eleven electron barriers with those metals, seven of them Cr's, were then 0.77 eV off, or 0.43 without Cr on BN, which was 2.2 eV too low. Three more were stopped unfinished.", "properties": {"electron barrier": {"bar": "missed, with an error in a change of substrate of 0.63 eV, against a bar of 0.40 and 1.31 for predicting no change", "least_change_taken_as_resolved": "0.65 eV"}, "hole barrier": {"bar": "missed, with an error in a change of substrate of 0.80 eV, against a bar of 0.40 and 1.71 for predicting no change", "least_change_taken_as_resolved": "0.8 eV"}}, "failed": {"a barrier's change between two metals on one substrate": "an error of 0.44 eV, against a bar of 0.40 and 0.38 for predicting no change", "work of separation": "an error in a change of 1.04 J/m², against a bar of 0.45 and 0.54 for predicting no change"}}, "known_limit": "Against measurements of liquid metals on crystals with a gap, this method's works of separation did worse than predicting no change. They are those of ideal, clean faces, and can be many times the measured ones, above all on diamond, SiC and nitrides. Where a line on other endings gives only their values, their warnings weren't printed. Such an ending may have a field, charge in its bands, next to no gap or rearranged atoms, as about half of those in a test of junctions did. Our DFT code often warns that a k-mesh, which is shifted off Γ, lacks the crystal's symmetry. For 107 bulk crystals with that warning, the HSE06 gaps were within 0.1 eV of VASP's. Its effect on the slabs is untested.", "warnings": ["Nothing tests whether the two crystals would react, or whether this interface could be grown. Other faces, endings or oxygen contents can give very different values."], "substrate": {"formula": "Ca4Bi2O", "space_group": "I4/mmm", "lattice_lengths_A": [4.722, 4.722, 16.466], "face": "(001)", "cells_in_the_ending": 1, "outer_planes_before_relaxing": "Ca, Bi at 0.4 Å, Ca₂O at 2.7 Å", "hse06_gap_eV": 0.92, "spin_orbit_coupling_included": true, "bare_ionisation_energy_eV": 3.52, "bare_electron_affinity_eV": 2.6}, "film": {"formula": "TiRu", "space_group": "Pm-3m", "lattice_lengths_A": [3.064, 3.064, 3.064], "face": "(100)", "cells_in_the_ending": 1, "outer_planes_before_relaxing": "Ru, Ti at 1.5 Å", "bare_work_function_eV": 3.96}, "fit": "5 cells of TiRu(100) on 2 of Ca₄Bi₂O(001), with [02-1] along [1-10], in 44.6 Å² and 82 atoms; the film is strained by −2.5% and −2.5% in the plane and +1.1% along its normal", "values": {"electron_barrier_eV": 0.52, "hole_barrier_eV": 0.4, "work_of_separation_J_per_m2": 1.77, "shortest_distance_across_A": 2.6, "interface_dipole_eV": 0.84}, "standard_errors": {}, "definitions": {"electron_barrier_eV": "The substrate's conduction edge less the Fermi level.", "hole_barrier_eV": "The Fermi level less the substrate's valence edge.", "work_of_separation_J_per_m2": "The energy to part the interface into two relaxed slabs, with the film still strained.", "shortest_distance_across_A": "The shortest distance between an atom of the substrate and one of the film.", "interface_dipole_eV": "How far joining raises the film's levels against the substrate's, from where a common vacuum level puts them."}, "search": ["the learned potential PET-MAD, with D3's dispersion, relaxed 32 placings of 2 pairs of endings, and has a work of separation of 2.05 J/m² for this one", "Ca₄Bi₂O ends, before relaxing and in one cell of its face, in Ca, Bi at 0.4 Å, Ca₂O at 2.7 Å", "TiRu ends, before relaxing and in one cell of its face, in Ru, Ti at 1.5 Å"], "other_endings": ["in the same DFT with TiRu ending in Ti, Ru at 1.5 Å, which ranks 0.66 J/m² behind: electron barrier −0.03 eV, hole barrier 0.96 eV, dipole +1.69 eV and work of separation 1.11 J/m²"], "bonding": "shortest distance across 2.60 Å (Ru–Ca, the film's atom first); contacts within 1.17 times their covalent radii and 0.7 Å of both atoms' shortest: Ru–Ca 11.2 per nm² at 2.60–3.03 Å, Ru–Bi 9.0 per nm² at 2.91–2.92 Å, Ti–Ca 2.2 per nm² at 3.41 Å", "structure": {"cell_A": [[4.722, 4.722, 0.0], [-4.722, 4.722, 0.0], [0.0, 0.0, 48.0]], "symbols": "Ca Bi Ca Ca O Bi Ca Ca Bi Ca Ca O Bi Ca Ca Bi Ca Ca O Bi Ca Ca Bi Ca Ca O Bi Ca Ca Bi Ca Ca O Bi Ca Ca Bi Ca Ca O Bi Ca Ti Ru Ti Ru Ti Ru Ti Ru Ti Ru Ti Ru Ti Ru Ti Ru Ti Ru Ti Ru Ti Ru Ti Ru Ti Ru Ti Ru Ti Ru Ti Ru Ti Ru Ti Ru Ti Ru Ti Ru", "substrate_atoms": 42, "positions_from_the_learned_potential_A": [[4.72, 4.72, 6.77], [2.36, 2.36, 6.92], [-2.36, 4.72, 9.3], [-0.0, 2.36, 9.3], [-0.0, 9.44, 9.23], [2.36, 2.36, 11.62], [0.0, 0.0, 11.99], [2.36, 2.36, 14.85], [0.0, 0.0, 15.22], [0.0, 2.36, 17.53], [-2.36, 4.72, 17.53], [2.36, 2.36, 17.53], [0.0, 0.0, 19.85], [2.36, 2.36, 20.22], [0.0, 0.0, 23.08], [2.36, 2.36, 23.45], [-2.35, 4.68, 25.71], [0.04, 2.37, 25.71], [0.0, 9.44, 25.7], [2.37, 2.37, 28.08], [-4.71, 4.73, 28.19], [-0.0, 4.72, 6.77], [2.36, 7.08, 6.92], [2.36, 4.72, 9.3], [-0.0, 7.08, 9.3], [-0.0, 4.72, 9.23], [-2.36, 2.36, 11.62], [0.0, 4.72, 11.99], [-2.36, 2.36, 14.85], [0.0, 4.72, 15.22], [0.0, 7.08, 17.53], [2.36, 4.72, 17.53], [-2.36, 2.36, 17.53], [0.0, 4.72, 19.85], [-2.36, 2.36, 20.22], [0.0, 4.72, 23.08], [-2.36, 2.36, 23.45], [2.35, 4.76, 25.71], [-0.04, 7.07, 25.72], [0.0, 4.72, 25.66], [-2.36, 2.36, 28.08], [-0.0, 4.71, 28.45], [0.94, 7.54, 41.23], [1.88, 5.65, 39.75], [0.94, 7.54, 38.16], [1.88, 5.65, 36.63], [0.94, 7.54, 35.06], [1.88, 5.64, 33.57], [0.94, 7.5, 31.94], [1.94, 5.69, 30.56], [-0.95, 1.88, 41.23], [-0.0, 9.43, 39.75], [-0.95, 1.88, 38.16], [-0.0, 9.43, 36.63], [-0.95, 1.87, 35.06], [-0.0, 9.43, 33.61], [-0.95, 1.91, 31.94], [-0.01, 9.43, 30.79], [-0.0, 4.71, 41.23], [0.94, 2.82, 39.75], [-0.0, 4.71, 38.16], [0.94, 2.82, 36.63], [-0.0, 4.71, 35.04], [0.93, 2.82, 33.57], [-0.0, 4.71, 31.82], [0.98, 2.77, 30.56], [2.83, 3.77, 41.23], [-0.95, 6.59, 39.75], [2.83, 3.76, 38.16], [-0.95, 6.6, 36.63], [2.83, 3.76, 35.06], [-0.94, 6.59, 33.57], [2.79, 3.76, 31.94], [-0.99, 6.65, 30.57], [-2.84, 5.66, 41.23], [-1.89, 3.76, 39.75], [-2.84, 5.65, 38.16], [-1.89, 3.76, 36.63], [-2.84, 5.65, 35.06], [-1.89, 3.77, 33.57], [-2.81, 5.65, 31.94], [-1.95, 3.72, 30.57]], "relaxed_positions_A": [[4.72, 4.72, 6.77], [2.36, 2.36, 6.92], [-2.36, 4.72, 9.3], [-0.0, 2.36, 9.3], [-0.0, 9.44, 9.23], [2.36, 2.36, 11.62], [0.0, 0.0, 11.99], [2.36, 2.36, 14.85], [0.0, 0.0, 15.22], [0.0, 2.36, 17.53], [-2.36, 4.72, 17.53], [2.36, 2.36, 17.53], [0.0, 0.0, 19.85], [2.36, 2.36, 20.22], [0.0, 0.0, 23.08], [2.36, 2.36, 23.45], [-2.35, 4.68, 25.72], [0.04, 2.38, 25.72], [0.0, 9.44, 25.71], [2.36, 2.36, 28.08], [-4.72, 4.73, 28.2], [-0.0, 4.72, 6.77], [2.36, 7.08, 6.92], [2.36, 4.72, 9.3], [-0.0, 7.08, 9.3], [-0.0, 4.72, 9.23], [-2.36, 2.36, 11.62], [0.0, 4.72, 11.99], [-2.36, 2.36, 14.85], [0.0, 4.72, 15.22], [0.0, 7.08, 17.53], [2.36, 4.72, 17.53], [-2.36, 2.36, 17.53], [0.0, 4.72, 19.85], [-2.36, 2.36, 20.22], [0.0, 4.72, 23.08], [-2.36, 2.36, 23.45], [2.35, 4.76, 25.72], [-0.04, 7.07, 25.72], [-0.0, 4.72, 25.62], [-2.36, 2.36, 28.08], [-0.0, 4.72, 28.52], [0.94, 7.54, 41.31], [1.88, 5.65, 39.83], [0.94, 7.54, 38.25], [1.88, 5.65, 36.71], [0.94, 7.54, 35.13], [1.88, 5.64, 33.63], [0.94, 7.51, 32.01], [1.94, 5.71, 30.61], [-0.95, 1.88, 41.31], [-0.01, 9.43, 39.83], [-0.95, 1.88, 38.25], [-0.01, 9.43, 36.71], [-0.95, 1.87, 35.13], [-0.01, 9.43, 33.67], [-0.95, 1.9, 32.01], [-0.01, 9.43, 30.8], [-0.01, 4.71, 41.31], [0.94, 2.82, 39.83], [-0.01, 4.71, 38.25], [0.94, 2.82, 36.71], [-0.01, 4.71, 35.12], [0.93, 2.82, 33.63], [-0.01, 4.71, 31.92], [0.99, 2.77, 30.61], [2.83, 3.77, 41.31], [-0.95, 6.59, 39.83], [2.83, 3.76, 38.25], [-0.95, 6.6, 36.71], [2.83, 3.76, 35.13], [-0.94, 6.59, 33.63], [2.79, 3.76, 32.01], [-1.01, 6.65, 30.62], [-2.84, 5.66, 41.31], [-1.9, 3.76, 39.83], [-2.84, 5.65, 38.25], [-1.9, 3.76, 36.71], [-2.84, 5.65, 35.13], [-1.89, 3.77, 33.63], [-2.81, 5.65, 32.01], [-1.95, 3.71, 30.62]], "largest_force_eV_per_A": 0.037}, "run_times": ["structure search with the learned potential PET-MAD and D3 (82 atoms): 134 s on 16 vCPUs (AMD EPYC).", "r²SCAN+rVV10 potentials and edges of a bulk crystal in our DFT code (7 atoms): 9 s on 16 vCPUs (Intel Xeon).", "HSE06 band edges of a bulk crystal in our DFT code (7 atoms): 7 s on 16 vCPUs (AMD EPYC).", "r²SCAN+rVV10 relaxation of a slab in our DFT code, 5 runs (40 to 82 atoms): 58 to 605 s each on 16 vCPUs (AMD EPYC, Intel Xeon).", "r²SCAN+rVV10 single point of a slab in our DFT code, 5 runs (40 to 82 atoms): 63 to 302 s each on 16 vCPUs (AMD EPYC, Intel Xeon)."]}